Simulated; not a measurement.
{"material": "P4₂/mnm SnO₂(100) on R-3c Ga₂O₃(10-11)", "family": "junctions of semiconductors and insulators", "design": {"substrate": "Ga2O3 R-3c", "film": "SnO2", "fit": 1}, "method": "One abrupt interface between two stoichiometric slabs in vacuum, at 0 K, with the film strained to the substrate. Indices are on the axes of each space group's standard setting. Each crystal was relaxed beforehand in r²SCAN+rVV10 in VASP. The learned potential PET-MAD ranked its faces and endings, and with D3 chose the arrangement, and but for magnetic metals and some other magnets set the film's thinning and inner displacements and each slab's far face, which DFT holds as they are. r²SCAN+rVV10 in our DFT code (PAW, 480 eV, dipole correction) relaxed up to 6 Å on each side of the interface, and the same atoms of each slab alone, for up to three pairs of endings. The values are those of the pair with the highest work of separation less the cost of its two cuts, which is the potential's less what the bare slabs gain in DFT. Band edges are those of the unstrained bulk crystals in HSE06, plus any spin–orbit shift from r²SCAN in VASP, lined up by the atoms' potentials in each slab's middle, and followed to the interface along any field there.", "check_against_measurements": {"summary": "The valence offsets were compared with published measurements on 103 pairs, whatever face was measured, and the conduction offsets on 40, many of them derived from measured gaps. They were 0.91 and 0.93 eV off (root mean square). Half of the valence offsets were within 0.38 eV, but 19 missed by over 1 eV, and the worst by 3.9 eV. Sorted afterwards, those with a face that is said to be made neutral by a partly filled plane, or with a warning of a field, did no better than predicting no change, and those with a gap of over 6 eV were about 1.2 eV off. The work and the dipole are unchecked. About a fifth of the library was added after this comparison: most of its magnets, ordered alloys and semimetals, every crystal of over 24 atoms, and those with Pr, Nd or a noble gas.", "properties": {"valence offset": {"bar": "missed, with a mean error in a change of 0.92 eV, against a bar of 0.35 and 1.76 for predicting no change", "least_change_taken_as_resolved": "0.95 eV"}, "conduction offset": {"bar": "missed, with a mean error in a change of 0.70 eV, against a bar of 0.35 and 1.42 for predicting no change", "least_change_taken_as_resolved": "0.95 eV"}}}, "known_limit": "Our DFT code often warns that a k-mesh, which is shifted off Γ, lacks the crystal's symmetry. For 107 bulk crystals with that warning, the HSE06 gaps were within 0.1 eV of VASP's. Its effect on the slabs is untested.", "warnings": ["Nothing tests how far the two crystals would react in time, or whether this interface could be grown. Other faces, endings or oxygen contents can give very different values."], "caution": "Some of these results are doubtful; see the notes after them.", "substrate": {"formula": "Ga2O3", "space_group": "R-3c", "lattice_lengths_A": [4.985, 4.985, 13.421], "face": "(10-11)", "cells_in_the_ending": 1, "outer_planes_before_relaxing": "O, Ga at 0.4 Å, O at 0.8 Å, Ga at 1.2 Å", "on_the_relaxed_bare_face": "each element's outermost atom lies at a depth of 0.0 Å for O and 0.7 Å for Ga", "hse06_gap_eV": 4.63, "r2scan_rvv10_gap_without_spin_orbit_coupling_eV": 3.53, "spin_orbit_coupling_included": true, "bare_ionisation_energy_eV": 9.12, "bare_electron_affinity_eV": 4.48}, "film": {"formula": "SnO2", "space_group": "P4_2/mnm", "lattice_lengths_A": [4.752, 4.752, 3.205], "face": "(100)", "cells_in_the_ending": 1, "outer_planes_before_relaxing": "O, Sn at 0.9 Å, O at 1.8 Å, O at 2.4 Å", "on_the_relaxed_bare_face": "each element's outermost atom lies at a depth of 0.0 Å for O and 1.1 Å for Sn", "note": "The lattice lengths are the unstrained crystal's, and the bare levels the strained film's.", "hse06_gap_eV": 2.85, "r2scan_rvv10_gap_without_spin_orbit_coupling_eV": 1.75, "spin_orbit_coupling_included": true, "bare_ionisation_energy_eV": 9.53, "bare_electron_affinity_eV": 6.68}, "fit": "3 cells of SnO₂(100) on 2 of Ga₂O₃(10-11), with [010] along [1-210], in 46.9 Å² and 162 atoms; the film is strained by +4.9% and −2.2% in the plane and −2.0% along its normal", "values": {"valence_offset_eV": -0.11, "conduction_offset_eV": -1.89, "work_of_separation_J_per_m2": 1.64, "shortest_distance_across_A": 1.88, "interface_dipole_eV": 0.3, "alignment": "between types I and II, as the two valence edges are nearly level"}, "standard_errors": {}, "definitions": {"valence_offset_eV": "The film's valence edge less the substrate's.", "conduction_offset_eV": "The film's conduction edge less the substrate's.", "work_of_separation_J_per_m2": "The energy to part the interface into two relaxed slabs, with the film still strained.", "shortest_distance_across_A": "The shortest distance between an atom of the substrate and one of the film.", "interface_dipole_eV": "How far joining raises the film's levels against the substrate's, from where a common vacuum level puts them."}, "search": ["the learned potential PET-MAD, with D3's dispersion, relaxed 32 placings, and has a work of separation of 1.18 J/m² for this one", "Ga₂O₃ ends, before relaxing and in one cell of its face, in O, Ga at 0.4 Å, O at 0.8 Å, Ga at 1.2 Å", "SnO₂ ends, before relaxing and in one cell of its face, in O, Sn at 0.9 Å, O at 1.8 Å, O at 2.4 Å"], "other_endings": [], "bonding": "shortest distance across 1.88 Å (O–Ga, the film's atom first); contacts within 1.17 times their covalent radii and 0.7 Å of both atoms' shortest: O–Ga 8.5 per nm² at 1.88–2.01 Å, Sn–O 8.5 per nm² at 2.07–2.19 Å", "structure": {"cell_A": [[4.985, 0.0, 0.0], [0.0, 9.399, 0.0], [0.0, 0.0, 51.2]], "symbols": "O Ga O Ga O O Ga O Ga O O Ga O Ga O O Ga O Ga O O Ga O Ga O O Ga O Ga O O Ga O Ga O O Ga O Ga O O Ga O Ga O O Ga O Ga O O Ga O Ga O O Ga O Ga O O Ga O Ga O O Ga O Ga O O Ga O Ga O O Ga O Ga O O Ga O Ga O O Ga O Ga O O Sn O O Sn O O Sn O O Sn O O Sn O O Sn O O Sn O O Sn O O Sn O O Sn O O Sn O O Sn O O Sn O O Sn O O Sn O O Sn O O Sn O O Sn O O Sn O O Sn O O Sn O O Sn O O Sn O O Sn O", "substrate_atoms": 90, "positions_from_the_learned_potential_A": [[1.04, 4.53, 6.88], [2.55, 3.93, 7.63], [3.79, 2.56, 7.73], [2.79, 0.97, 8.09], [0.96, 0.72, 8.37], [1.71, 3.15, 9.19], [0.03, 2.32, 9.29], [3.58, 0.95, 9.85], [2.49, 4.29, 10.44], [4.25, 3.58, 10.63], [0.78, 1.32, 11.1], [2.5, 0.6, 11.45], [1.49, 3.94, 11.97], [0.0, 2.58, 12.35], [3.25, 1.84, 12.72], [4.23, 4.33, 13.16], [2.49, 3.58, 13.54], [0.98, 2.24, 13.97], [2.49, 0.89, 14.4], [4.23, 0.15, 14.78], [3.25, 2.64, 15.22], [0.0, 1.89, 15.59], [1.51, 0.55, 16.02], [2.49, 3.9, 16.46], [0.76, 3.16, 16.83], [4.23, 0.95, 17.27], [2.49, 0.21, 17.65], [3.47, 3.56, 18.08], [0.0, 2.22, 18.51], [1.74, 1.47, 18.89], [0.76, 3.96, 19.33], [2.51, 3.25, 19.75], [4.0, 1.91, 20.1], [2.44, 0.55, 20.51], [3.32, 4.44, 21.01], [1.7, 2.34, 21.41], [4.95, 1.56, 21.71], [3.46, 0.23, 22.04], [2.47, 3.53, 22.85], [4.05, 2.57, 23.14], [0.86, 0.59, 23.28], [0.19, 4.68, 24.42], [1.34, 3.09, 24.53], [0.08, 1.73, 24.5], [3.9, 1.0, 25.75], [3.53, 9.23, 6.88], [0.05, 8.63, 7.63], [1.29, 7.26, 7.73], [0.3, 5.67, 8.09], [3.45, 5.42, 8.37], [4.2, 7.85, 9.19], [2.52, 7.02, 9.29], [1.09, 5.65, 9.85], [4.98, 8.99, 10.44], [1.75, 8.27, 10.63], [3.27, 6.02, 11.1], [0.01, 5.3, 11.45], [3.98, 8.64, 11.97], [2.49, 7.28, 12.35], [0.76, 6.54, 12.72], [1.74, 9.03, 13.16], [0.0, 8.28, 13.54], [3.47, 6.94, 13.97], [0.0, 5.59, 14.4], [1.74, 4.85, 14.78], [0.76, 7.34, 15.22], [2.49, 6.59, 15.59], [4.01, 5.25, 16.02], [0.0, 8.6, 16.46], [3.25, 7.86, 16.83], [1.74, 5.65, 17.27], [0.0, 4.91, 17.65], [0.98, 8.26, 18.08], [2.49, 6.92, 18.51], [4.23, 6.17, 18.89], [3.25, 8.66, 19.33], [4.96, 7.86, 19.66], [1.54, 6.51, 20.14], [0.09, 5.16, 20.7], [0.74, 9.15, 20.87], [4.28, 6.89, 21.34], [2.56, 6.14, 21.71], [1.1, 4.86, 22.41], [0.08, 8.2, 22.5], [1.79, 7.44, 22.88], [3.54, 5.23, 23.61], [2.55, 9.19, 23.63], [4.05, 8.09, 23.99], [2.72, 6.76, 24.5], [1.44, 5.69, 25.4], [1.1, 8.59, 44.32], [0.53, 0.76, 43.25], [4.41, 8.59, 42.36], [2.01, 0.76, 41.84], [2.96, 8.59, 40.91], [3.89, 0.76, 39.96], [1.39, 8.59, 39.53], [0.47, 0.76, 38.58], [4.54, 8.59, 37.62], [2.05, 0.76, 37.21], [2.97, 8.59, 36.25], [3.89, 0.75, 35.3], [1.39, 8.58, 34.88], [0.47, 0.76, 33.92], [4.54, 8.59, 32.97], [2.05, 0.76, 32.55], [2.97, 8.59, 31.59], [3.89, 0.75, 30.62], [1.4, 8.59, 30.2], [0.52, 0.76, 29.26], [4.56, 8.66, 28.24], [2.05, 0.83, 27.73], [3.02, 8.57, 26.89], [1.87, 8.59, 25.29], [1.1, 2.32, 44.32], [0.53, 3.89, 43.25], [4.41, 2.32, 42.36], [2.01, 3.89, 41.84], [2.96, 2.32, 40.91], [3.89, 3.89, 39.96], [1.39, 2.32, 39.53], [0.47, 3.89, 38.58], [4.54, 2.33, 37.62], [2.05, 3.89, 37.21], [2.97, 2.32, 36.25], [3.89, 3.88, 35.3], [1.39, 2.32, 34.88], [0.47, 3.89, 33.92], [4.54, 2.33, 32.97], [2.05, 3.89, 32.55], [2.97, 2.32, 31.59], [3.88, 3.89, 30.65], [1.43, 2.33, 30.2], [0.46, 3.9, 29.32], [4.58, 2.31, 28.35], [1.94, 3.81, 27.84], [3.11, 2.39, 26.98], [3.92, 3.95, 25.99], [1.1, 5.46, 44.32], [0.53, 7.02, 43.25], [4.41, 5.46, 42.36], [2.01, 7.02, 41.84], [2.96, 5.45, 40.91], [3.89, 7.02, 39.96], [1.39, 5.45, 39.53], [0.47, 7.02, 38.58], [4.54, 5.46, 37.62], [2.05, 7.03, 37.21], [2.97, 5.45, 36.25], [3.89, 7.02, 35.3], [1.39, 5.45, 34.88], [0.47, 7.02, 33.92], [4.54, 5.46, 32.97], [2.05, 7.03, 32.55], [2.97, 5.45, 31.59], [3.9, 7.04, 30.65], [1.41, 5.46, 30.2], [0.43, 7.03, 29.23], [4.47, 5.42, 28.38], [1.99, 7.06, 27.93], [2.83, 5.42, 27.01], [3.84, 6.86, 26.12]], "relaxed_positions_A": [[1.04, 4.53, 6.88], [2.55, 3.93, 7.63], [3.79, 2.56, 7.73], [2.79, 0.97, 8.09], [0.96, 0.72, 8.37], [1.71, 3.15, 9.19], [0.03, 2.32, 9.29], [3.58, 0.95, 9.85], [2.49, 4.29, 10.44], [4.25, 3.58, 10.63], [0.78, 1.32, 11.1], [2.5, 0.6, 11.45], [1.49, 3.94, 11.97], [0.0, 2.58, 12.35], [3.25, 1.84, 12.72], [4.23, 4.33, 13.16], [2.49, 3.58, 13.54], [0.98, 2.24, 13.97], [2.49, 0.89, 14.4], [4.23, 0.15, 14.78], [3.25, 2.64, 15.22], [0.0, 1.89, 15.59], [1.51, 0.55, 16.02], [2.49, 3.9, 16.46], [0.76, 3.16, 16.83], [4.23, 0.95, 17.27], [2.49, 0.21, 17.65], [3.47, 3.56, 18.08], [0.0, 2.22, 18.51], [1.74, 1.47, 18.89], [0.76, 3.96, 19.33], [2.5, 3.22, 19.7], [4.02, 1.91, 20.16], [2.45, 0.55, 20.54], [3.36, 4.46, 20.91], [1.73, 2.33, 21.43], [4.95, 1.64, 21.88], [3.43, 0.26, 22.13], [2.68, 3.67, 22.56], [4.17, 2.75, 23.26], [0.75, 0.57, 23.32], [-0.15, 4.09, 24.69], [1.04, 2.47, 25.39], [0.23, 0.81, 25.12], [3.59, 0.77, 25.97], [3.53, 9.23, 6.88], [0.05, 8.63, 7.63], [1.29, 7.26, 7.73], [0.3, 5.67, 8.09], [3.45, 5.42, 8.37], [4.2, 7.85, 9.19], [2.52, 7.02, 9.29], [1.09, 5.65, 9.85], [4.98, 8.99, 10.44], [1.75, 8.27, 10.63], [3.27, 6.02, 11.1], [0.01, 5.3, 11.45], [3.98, 8.64, 11.97], [2.49, 7.28, 12.35], [0.76, 6.54, 12.72], [1.74, 9.03, 13.16], [0.0, 8.28, 13.54], [3.47, 6.94, 13.97], [0.0, 5.59, 14.4], [1.74, 4.85, 14.78], [0.76, 7.34, 15.22], [2.49, 6.59, 15.59], [4.01, 5.25, 16.02], [0.0, 8.6, 16.46], [3.25, 7.86, 16.83], [1.74, 5.65, 17.27], [0.0, 4.91, 17.65], [0.98, 8.26, 18.08], [2.49, 6.92, 18.51], [4.23, 6.17, 18.89], [3.25, 8.66, 19.33], [4.97, 7.9, 19.67], [1.5, 6.55, 20.1], [0.1, 5.18, 20.65], [0.75, 9.13, 20.92], [4.22, 6.92, 21.37], [2.49, 6.22, 21.65], [1.19, 4.87, 22.21], [-0.06, 8.23, 22.55], [1.68, 7.4, 22.96], [3.5, 5.14, 23.6], [2.43, 9.11, 23.64], [3.89, 8.06, 24.08], [2.54, 6.47, 24.44], [1.17, 5.35, 25.3], [0.62, 8.56, 44.35], [0.05, 0.72, 43.28], [3.93, 8.56, 42.39], [1.53, 0.72, 41.87], [2.48, 8.55, 40.93], [3.41, 0.72, 39.99], [0.91, 8.56, 39.56], [-0.01, 0.72, 38.61], [4.06, 8.56, 37.65], [1.57, 0.73, 37.24], [2.48, 8.55, 36.28], [3.41, 0.72, 35.32], [0.91, 8.55, 34.91], [-0.01, 0.72, 33.95], [4.06, 8.56, 33.0], [1.57, 0.73, 32.58], [2.48, 8.55, 31.62], [3.41, 0.72, 30.66], [0.92, 8.57, 30.24], [0.02, 0.74, 29.28], [4.08, 8.56, 28.34], [1.55, 0.75, 27.81], [2.56, 8.53, 27.0], [1.44, 8.79, 25.36], [0.62, 2.29, 44.35], [0.05, 3.86, 43.28], [3.93, 2.29, 42.39], [1.53, 3.86, 41.87], [2.48, 2.29, 40.93], [3.41, 3.86, 39.99], [0.91, 2.29, 39.56], [-0.01, 3.86, 38.61], [4.06, 2.29, 37.65], [1.57, 3.86, 37.24], [2.48, 2.29, 36.28], [3.41, 3.85, 35.32], [0.91, 2.28, 34.91], [-0.01, 3.86, 33.95], [4.06, 2.29, 33.0], [1.57, 3.86, 32.58], [2.48, 2.29, 31.62], [3.41, 3.85, 30.69], [0.92, 2.29, 30.25], [-0.04, 3.84, 29.31], [4.03, 2.27, 28.35], [1.53, 3.78, 27.94], [2.53, 2.32, 26.85], [3.55, 3.89, 26.1], [0.62, 5.42, 44.35], [0.05, 6.99, 43.28], [3.93, 5.42, 42.39], [1.53, 6.99, 41.87], [2.48, 5.42, 40.93], [3.41, 6.99, 39.99], [0.91, 5.42, 39.56], [-0.01, 6.99, 38.61], [4.06, 5.43, 37.65], [1.57, 6.99, 37.24], [2.48, 5.42, 36.28], [3.41, 6.98, 35.32], [0.91, 5.42, 34.91], [-0.01, 6.99, 33.95], [4.06, 5.43, 33.0], [1.57, 6.99, 32.58], [2.48, 5.42, 31.62], [3.41, 7.0, 30.68], [0.93, 5.41, 30.24], [-0.02, 6.98, 29.32], [4.01, 5.41, 28.41], [1.49, 7.01, 27.94], [2.38, 5.36, 27.08], [3.3, 6.84, 26.12]], "largest_force_eV_per_A": 0.052}, "notes_on_the_results": {"warnings": ["The joined cell has rearranged, moving an atom of O in Ga₂O₃ by 1.4 Å and an atom of O in SnO₂ by 2.5 Å, and another search could end elsewhere.", "The crystals have begun to react or mix, and the values include that. These atoms have lost at least half of their shortest bonds to their own crystal, and are bonded to the other: 1 O of Ga₂O₃ (from Ga to Sn) and 1 O of SnO₂ (from Sn to Ga)."]}, "run_times": ["structure search with the learned potential PET-MAD and D3 (162 atoms): 384 s on 16 vCPUs (AMD EPYC).", "r²SCAN+rVV10 potentials and edges of a bulk crystal in our DFT code, 2 runs (6 to 10 atoms): 5 to 6 s each on 16 vCPUs (AMD EPYC, Intel Xeon).", "HSE06 band edges of a bulk crystal in our DFT code, 2 runs (6 to 10 atoms): 5 to 7 s each on 16 vCPUs (AMD EPYC).", "r²SCAN+rVV10 relaxation of a slab in our DFT code, 3 runs (72 to 162 atoms): 52 to 1,218 s each on 16 vCPUs (AMD EPYC, Intel Xeon).", "r²SCAN+rVV10 single point of a slab in our DFT code, 3 runs (72 to 162 atoms): 22 to 88 s each on 16 vCPUs (AMD EPYC)."]}